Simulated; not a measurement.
{"material": "P4₁2₁2 TeO₂(101) on P3₁21 Se(10-10)", "family": "junctions of semiconductors and insulators", "design": {"substrate": "Se", "film": "TeO2", "fit": 1}, "method": "One abrupt interface between two stoichiometric slabs in vacuum, at 0 K, with the film strained to the substrate. Each crystal was relaxed beforehand in r²SCAN+rVV10 in VASP. The learned potential PET-MAD ranked its faces and endings, and with D3 chose the arrangement, and but for a ferromagnet set the film's thinning and inner displacements and each slab's far face, which DFT holds as they are. r²SCAN+rVV10 in our DFT code (PAW, 480 eV, dipole correction) relaxed up to 6 Å on each side of the interface, and the same atoms of each slab alone, for up to three pairs of endings. The values are those of the pair with the highest work of separation less what its two cuts cost in the potential. Band edges are those of the unstrained bulk crystals in HSE06, plus any spin–orbit shift from r²SCAN in VASP, lined up by the atoms' potentials in each slab's middle, and followed to the interface along any field there.", "check_against_measurements": {"summary": "The valence offsets were compared with published measurements on 103 pairs, whatever face was measured, and the conduction offsets on 40, many of them derived from measured gaps. They were 0.91 and 0.93 eV off (root mean square). Half of the valence offsets were within 0.38 eV, but 19 missed by over 1 eV, and the worst by 3.9 eV. Sorted afterwards, those with a face that is said to be made neutral by a partly filled plane, or with a warning of a field, did no better than predicting no change, and those with a gap of over 6 eV were about 1.2 eV off. The work and the dipole are unchecked. About a fifth of the library was added after this comparison: most of its magnets, ordered alloys and semimetals, every crystal of over 24 atoms, and those with Pr, Nd or a noble gas.", "properties": {"valence offset": {"bar": "missed, with a mean error in a change of 0.92 eV, against a bar of 0.35 and 1.76 for predicting no change", "least_change_taken_as_resolved": "0.95 eV"}, "conduction offset": {"bar": "missed, with a mean error in a change of 0.70 eV, against a bar of 0.35 and 1.42 for predicting no change", "least_change_taken_as_resolved": "0.95 eV"}}}, "warnings": ["Nothing tests whether the two crystals would react, or whether this interface could be grown. Other faces, endings or oxygen contents can give very different values."], "caution": "Some of these results are doubtful; see the notes after them.", "substrate": {"formula": "Se", "space_group": "P3_121", "lattice_lengths_A": [4.312, 4.312, 5.031], "face": "(10-10)", "cells_in_the_ending": 1, "outer_planes_before_relaxing": "Se, Se at 0.9 Å, Se at 1.7 Å", "hse06_gap_eV": 1.57, "spin_orbit_coupling_included": true, "bare_ionisation_energy_eV": 5.42, "bare_electron_affinity_eV": 3.84}, "film": {"formula": "TeO2", "space_group": "P4_12_12", "lattice_lengths_A": [4.776, 4.776, 7.6], "face": "(101)", "cells_in_the_ending": 1, "outer_planes_before_relaxing": "TeO₂, TeO at 0.9 Å, O at 1.2 Å, TeO at 1.7 Å", "hse06_gap_eV": 4.13, "spin_orbit_coupling_included": true, "bare_ionisation_energy_eV": 7.07, "bare_electron_affinity_eV": 2.94}, "fit": "2 cells of TeO₂(101) on 4 of Se(10-10), with [1-1-1] along [2-42-3], in 86.8 Å² and 192 atoms; the film is strained by +4.5% and −3.2% in the plane and −1.7% along its normal", "values": {"valence_offset_eV": -1.48, "conduction_offset_eV": 1.07, "work_of_separation_J_per_m2": 0.27, "shortest_distance_across_A": 2.89, "interface_dipole_eV": 0.18, "alignment": "straddling (type I), with the lower conduction edge in Se and the higher valence edge in Se"}, "standard_errors": {}, "definitions": {"valence_offset_eV": "The film's valence edge less the substrate's.", "conduction_offset_eV": "The film's conduction edge less the substrate's.", "work_of_separation_J_per_m2": "The energy to part the interface into two relaxed slabs, with the film still strained.", "shortest_distance_across_A": "The shortest distance between an atom of the substrate and one of the film.", "interface_dipole_eV": "How far joining raises the film's levels against the substrate's, from where a common vacuum level puts them."}, "search": ["the learned potential PET-MAD, with D3's dispersion, relaxed 32 placings, and has a work of separation of 0.28 J/m² for this one", "Se ends, before relaxing and in one cell of its face, in Se, Se at 0.9 Å, Se at 1.7 Å", "TeO₂ ends, before relaxing and in one cell of its face, in TeO₂, TeO at 0.9 Å, O at 1.2 Å, TeO at 1.7 Å"], "other_endings": [], "bonding": "shortest distance across 2.89 Å (O–Se, the film's atom first); contacts within 1.17 times their covalent radii and 0.7 Å of both atoms' shortest: none", "structure": {"cell_A": [[8.624, 5.031, 0.0], [-8.624, 5.031, 0.0], [0.0, 0.0, 56.0]], "symbols": "Se Se Se Se Se Se Se Se Se Se Se Se Se Se Se Se Se Se Se Se Se Se Se Se Se Se Se Se Se Se Se Se Se Se Se Se Se Se Se Se Se Se Se Se Se Se Se Se Se Se Se Se Se Se Se Se Se Se Se Se Se Se Se Se Se Se Se Se Se Se Se Se Te O O O Te O O Te O O O Te Te O O O Te O O Te O O O Te Te O O O Te O O Te O O O Te Te O O O Te O O Te O O O Te Te O O O Te O O Te O O O Te Te O O O Te O O Te O O O Te Te O O O Te O O Te O O O Te Te O O O Te O O Te O O O Te Te O O O Te O O Te O O O Te Te O O O Te O O Te O O O Te", "substrate_atoms": 72, "positions_from_the_learned_potential_A": [[-1.71, 4.93, 7.16], [-3.13, 6.63, 7.94], [-1.69, 8.29, 8.85], [-3.86, 5.02, 11.04], [-0.98, 6.71, 11.88], [4.8, 3.35, 12.73], [-1.66, 5.03, 14.77], [-3.14, 6.71, 15.62], [-1.66, 8.39, 16.47], [-3.82, 5.03, 18.5], [-0.98, 6.71, 19.35], [4.8, 3.35, 20.2], [-1.66, 5.03, 22.24], [-3.14, 6.72, 23.07], [-1.72, 8.41, 23.94], [-3.74, 5.11, 25.97], [-1.02, 6.62, 27.19], [4.78, 3.59, 27.67], [-6.02, 4.93, 7.16], [1.18, 1.6, 7.94], [2.62, 3.26, 8.85], [-8.17, 5.02, 11.04], [-5.29, 6.71, 11.88], [0.49, 3.35, 12.73], [-5.98, 5.03, 14.77], [1.17, 1.68, 15.62], [2.65, 3.35, 16.47], [-8.13, 5.03, 18.5], [-5.29, 6.71, 19.35], [0.49, 3.35, 20.2], [-5.98, 5.03, 22.24], [1.22, 1.67, 23.16], [2.66, 3.38, 23.94], [-8.15, 4.82, 26.49], [-5.14, 6.85, 26.8], [0.58, 3.17, 27.89], [2.6, 4.93, 7.16], [1.18, 6.63, 7.94], [2.62, 8.29, 8.85], [0.46, 5.02, 11.04], [3.33, 6.71, 11.88], [0.49, 8.39, 12.73], [2.65, 5.03, 14.77], [1.17, 6.71, 15.62], [2.65, 8.39, 16.47], [0.49, 5.03, 18.5], [3.33, 6.71, 19.35], [0.49, 8.39, 20.2], [2.65, 5.03, 22.24], [1.21, 6.7, 23.15], [2.66, 8.4, 23.94], [0.48, 4.98, 26.35], [3.37, 6.88, 27.11], [0.34, 8.24, 28.23], [6.91, 4.93, 7.16], [5.5, 6.63, 7.94], [-1.69, 3.26, 8.85], [4.77, 5.02, 11.04], [-0.98, 1.68, 11.88], [-3.82, 3.35, 12.73], [6.96, 5.03, 14.77], [5.49, 6.71, 15.62], [-1.66, 3.35, 16.47], [4.8, 5.03, 18.5], [-0.98, 1.68, 19.35], [-3.82, 3.35, 20.2], [6.96, 5.03, 22.24], [5.5, 6.73, 23.03], [-1.68, 3.36, 23.91], [4.76, 5.27, 26.01], [-0.97, 1.53, 27.09], [-3.8, 3.57, 27.78], [-2.87, 6.16, 48.82], [1.82, 5.74, 48.68], [1.17, 1.69, 48.84], [0.12, 9.18, 48.38], [-6.81, 4.93, 48.12], [-1.31, 6.04, 47.76], [0.13, 3.7, 47.36], [2.81, 6.32, 47.17], [2.52, 8.18, 47.04], [0.83, 6.32, 46.17], [-6.87, 5.62, 46.34], [-0.52, 5.04, 46.08], [0.2, 1.28, 44.98], [0.8, 3.94, 44.83], [-0.25, 9.54, 44.72], [-0.94, 7.0, 44.19], [0.79, 7.82, 43.98], [1.67, 1.48, 43.75], [-5.45, 4.1, 43.35], [1.61, 4.22, 43.13], [1.39, 6.11, 42.93], [-0.41, 4.24, 42.32], [0.58, 8.62, 42.29], [-6.08, 5.44, 42.15], [-1.04, 9.25, 40.96], [-4.73, 4.34, 40.84], [-1.46, 7.4, 40.8], [-2.16, 4.88, 40.2], [-0.43, 5.68, 40.0], [0.44, 9.4, 39.77], [1.95, 6.99, 39.38], [-3.92, 4.6, 39.15], [0.17, 3.97, 38.95], [-5.95, 4.62, 38.34], [-0.64, 6.49, 38.31], [1.32, 8.34, 38.17], [-2.26, 7.11, 36.99], [2.67, 7.24, 36.86], [-2.68, 5.26, 36.83], [-7.69, 5.26, 36.23], [-5.96, 6.06, 36.03], [-0.78, 7.27, 35.79], [0.73, 4.86, 35.4], [3.46, 7.49, 35.15], [-5.29, 4.36, 34.98], [1.46, 7.55, 34.42], [-1.82, 4.36, 34.32], [0.15, 6.23, 34.17], [0.88, 2.5, 33.05], [1.54, 5.25, 32.83], [0.38, 0.71, 32.9], [-0.27, 8.3, 32.16], [1.47, 9.04, 32.03], [-1.98, 5.15, 31.84], [-4.73, 5.17, 31.43], [2.16, 5.58, 31.06], [2.08, 7.45, 30.88], [0.23, 5.43, 30.38], [-7.19, 5.07, 30.46], [-1.24, 4.13, 30.32], [1.44, 3.64, 48.82], [-2.49, 8.26, 48.68], [-3.14, 4.2, 48.84], [4.44, 6.67, 48.38], [-2.49, 2.42, 48.12], [3.0, 3.53, 47.76], [-4.18, 6.22, 47.36], [-1.5, 8.83, 47.17], [6.83, 5.66, 47.04], [5.14, 3.81, 46.17], [-2.56, 3.1, 46.34], [3.79, 2.52, 46.08], [-4.11, 3.8, 44.98], [-3.51, 6.45, 44.83], [4.06, 7.02, 44.72], [3.37, 4.49, 44.19], [5.1, 5.3, 43.98], [-2.65, 3.99, 43.75], [-1.14, 1.58, 43.35], [-2.7, 6.74, 43.13], [5.7, 3.59, 42.93], [-4.73, 6.76, 42.32], [4.89, 6.11, 42.29], [-1.77, 2.93, 42.15], [3.27, 6.73, 40.96], [-0.42, 1.83, 40.84], [2.86, 4.88, 40.8], [2.16, 2.36, 40.2], [3.88, 3.16, 40.0], [4.76, 6.89, 39.77], [6.27, 4.48, 39.38], [0.39, 2.09, 39.15], [-4.14, 6.49, 38.95], [-1.63, 2.11, 38.34], [3.67, 3.97, 38.31], [5.64, 5.82, 38.17], [2.05, 4.6, 36.99], [6.98, 4.72, 36.86], [1.64, 2.75, 36.83], [-3.38, 2.74, 36.23], [-1.65, 3.54, 36.03], [3.54, 4.75, 35.79], [-3.58, 7.37, 35.4], [7.76, 4.99, 35.15], [-0.98, 1.86, 34.97], [5.77, 5.05, 34.43], [2.48, 1.82, 34.3], [4.47, 3.71, 34.16], [-3.46, 4.98, 33.1], [-2.77, 7.79, 32.86], [-3.86, 3.16, 32.96], [4.06, 5.75, 32.07], [5.8, 6.49, 31.92], [2.36, 2.57, 31.78], [-0.34, 2.84, 31.36], [-2.11, 8.03, 31.08], [6.32, 4.85, 30.77], [-3.99, 7.65, 30.38], [-2.85, 2.57, 30.41], [-5.56, 6.47, 30.33]], "relaxed_positions_A": [[-1.71, 4.93, 7.16], [-3.13, 6.63, 7.94], [-1.69, 8.29, 8.85], [-3.86, 5.02, 11.04], [-0.98, 6.71, 11.88], [4.8, 3.35, 12.73], [-1.66, 5.03, 14.77], [-3.14, 6.71, 15.62], [-1.66, 8.39, 16.47], [-3.82, 5.03, 18.5], [-0.98, 6.71, 19.35], [4.8, 3.35, 20.2], [-1.66, 5.03, 22.24], [-3.15, 6.72, 23.07], [-1.72, 8.4, 23.95], [-3.73, 5.07, 25.92], [-1.0, 6.63, 27.1], [4.75, 3.53, 27.59], [-6.02, 4.93, 7.16], [1.18, 1.6, 7.94], [2.62, 3.26, 8.85], [-8.17, 5.02, 11.04], [-5.29, 6.71, 11.88], [0.49, 3.35, 12.73], [-5.98, 5.03, 14.77], [1.17, 1.68, 15.62], [2.65, 3.35, 16.47], [-8.13, 5.03, 18.5], [-5.29, 6.71, 19.35], [0.49, 3.35, 20.2], [-5.98, 5.03, 22.24], [1.2, 1.66, 23.16], [2.67, 3.37, 23.95], [-8.12, 4.84, 26.36], [-5.19, 6.78, 26.73], [0.59, 3.21, 27.82], [2.6, 4.93, 7.16], [1.18, 6.63, 7.94], [2.62, 8.29, 8.85], [0.46, 5.02, 11.04], [3.33, 6.71, 11.88], [0.49, 8.39, 12.73], [2.65, 5.03, 14.77], [1.17, 6.71, 15.62], [2.65, 8.39, 16.47], [0.49, 5.03, 18.5], [3.33, 6.71, 19.35], [0.49, 8.39, 20.2], [2.65, 5.03, 22.24], [1.19, 6.7, 23.14], [2.67, 8.39, 23.94], [0.5, 4.99, 26.24], [3.35, 6.84, 27.02], [0.36, 8.28, 28.12], [6.91, 4.93, 7.16], [5.5, 6.63, 7.94], [-1.69, 3.26, 8.85], [4.77, 5.02, 11.04], [-0.98, 1.68, 11.88], [-3.82, 3.35, 12.73], [6.96, 5.03, 14.77], [5.49, 6.71, 15.62], [-1.66, 3.35, 16.47], [4.8, 5.03, 18.5], [-0.98, 1.68, 19.35], [-3.82, 3.35, 20.2], [6.96, 5.03, 22.24], [5.49, 6.73, 23.03], [-1.67, 3.35, 23.92], [4.75, 5.22, 25.93], [-0.94, 1.55, 27.0], [-3.79, 3.51, 27.72], [-2.89, 6.16, 48.81], [1.81, 5.75, 48.66], [1.16, 1.69, 48.83], [0.11, 9.19, 48.37], [-6.82, 4.94, 48.1], [-1.33, 6.05, 47.75], [0.12, 3.71, 47.35], [2.8, 6.32, 47.15], [2.5, 8.18, 47.02], [0.81, 6.33, 46.16], [-6.89, 5.63, 46.33], [-0.53, 5.04, 46.06], [0.19, 1.29, 44.96], [0.79, 3.94, 44.82], [-0.27, 9.54, 44.7], [-0.95, 7.01, 44.17], [0.78, 7.82, 43.96], [1.65, 1.48, 43.73], [-5.46, 4.1, 43.34], [1.6, 4.23, 43.11], [1.38, 6.11, 42.92], [-0.43, 4.25, 42.3], [0.56, 8.63, 42.28], [-6.09, 5.45, 42.13], [-1.05, 9.25, 40.95], [-4.75, 4.35, 40.82], [-1.47, 7.41, 40.79], [-2.17, 4.88, 40.19], [-0.44, 5.69, 39.99], [0.43, 9.41, 39.76], [1.94, 7.0, 39.36], [-3.94, 4.61, 39.14], [0.16, 3.98, 38.94], [-5.96, 4.63, 38.32], [-0.66, 6.49, 38.3], [1.31, 8.34, 38.15], [-2.27, 7.12, 36.97], [2.66, 7.24, 36.84], [-2.69, 5.27, 36.81], [-7.7, 5.26, 36.21], [-5.97, 6.06, 36.01], [-0.79, 7.27, 35.78], [0.72, 4.86, 35.38], [3.46, 7.5, 35.15], [-5.3, 4.37, 34.97], [1.46, 7.54, 34.4], [-1.84, 4.36, 34.31], [0.14, 6.24, 34.17], [0.87, 2.5, 33.04], [1.52, 5.25, 32.81], [0.37, 0.72, 32.88], [-0.27, 8.31, 32.14], [1.45, 9.05, 32.0], [-1.99, 5.14, 31.83], [-4.71, 5.2, 31.4], [2.14, 5.59, 31.05], [2.04, 7.45, 30.85], [0.22, 5.44, 30.36], [-7.19, 5.08, 30.44], [-1.23, 4.15, 30.32], [1.43, 3.65, 48.81], [-2.5, 8.26, 48.66], [-3.16, 4.21, 48.83], [4.42, 6.67, 48.37], [-2.51, 2.42, 48.1], [2.99, 3.53, 47.75], [-4.19, 6.22, 47.35], [-1.51, 8.84, 47.15], [6.82, 5.67, 47.02], [5.13, 3.81, 46.16], [-2.57, 3.11, 46.33], [3.78, 2.53, 46.06], [-4.12, 3.8, 44.96], [-3.52, 6.46, 44.82], [4.04, 7.03, 44.7], [3.36, 4.49, 44.17], [5.09, 5.31, 43.96], [-2.66, 4.0, 43.73], [-1.15, 1.59, 43.34], [-2.72, 6.74, 43.11], [5.69, 3.6, 42.92], [-4.74, 6.76, 42.3], [4.88, 6.11, 42.28], [-1.78, 2.93, 42.13], [3.26, 6.74, 40.95], [-0.43, 1.83, 40.82], [2.84, 4.89, 40.79], [2.14, 2.37, 40.19], [3.87, 3.17, 39.99], [4.74, 6.89, 39.76], [6.25, 4.48, 39.36], [0.38, 2.09, 39.14], [-4.15, 6.49, 38.94], [-1.65, 2.11, 38.32], [3.66, 3.98, 38.3], [5.62, 5.83, 38.15], [2.04, 4.6, 36.97], [6.97, 4.73, 36.84], [1.62, 2.75, 36.81], [-3.39, 2.74, 36.21], [-1.66, 3.55, 36.01], [3.52, 4.76, 35.78], [-3.59, 7.38, 35.38], [7.76, 5.0, 35.14], [-0.99, 1.87, 34.97], [5.77, 5.05, 34.4], [2.46, 1.83, 34.3], [4.47, 3.72, 34.16], [-3.46, 4.97, 33.08], [-2.79, 7.78, 32.83], [-3.87, 3.17, 32.93], [4.04, 5.78, 32.06], [5.78, 6.49, 31.91], [2.36, 2.57, 31.79], [-0.31, 2.85, 31.33], [-2.13, 8.04, 31.07], [6.29, 4.85, 30.77], [-3.99, 7.65, 30.34], [-2.84, 2.56, 30.4], [-5.56, 6.5, 30.33]], "largest_force_eV_per_A": 0.077}, "notes_on_the_results": {"warnings": ["The slab of TeO₂ carries a field, by which its levels are put 0.18 eV lower at the interface than in its middle. The values are less sure for that."]}, "run_times": ["structure search with the learned potential PET-MAD and D3 (192 atoms): 689 s on 16 vCPUs (AMD EPYC).", "r²SCAN+rVV10 potentials and edges of a bulk crystal in our DFT code, 2 runs (3 to 12 atoms): 5 to 14 s each on 16 vCPUs (AMD EPYC, Intel Xeon).", "HSE06 band edges of a bulk crystal in our DFT code, 2 runs (3 to 12 atoms): 10 to 12 s each on 16 vCPUs (AMD EPYC).", "r²SCAN+rVV10 relaxation of a slab in our DFT code, 3 runs (72 to 192 atoms): 86 to 427 s each on 16 vCPUs (AMD EPYC, Intel Xeon).", "r²SCAN+rVV10 single point of a slab in our DFT code (192 atoms): 244 s on 60 vCPUs (AMD EPYC).", "r²SCAN+rVV10 single point of a slab in our DFT code, 2 runs (72 to 120 atoms): 43 to 188 s each on 16 vCPUs (AMD EPYC)."]}